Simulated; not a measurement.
{"material": "Fm-3m GeTe(100) on F-43m AlSb(110)", "family": "junctions of semiconductors and insulators", "design": {"substrate": "AlSb", "film": "GeTe Fm-3m", "fit": 1}, "method": "One abrupt interface between two stoichiometric slabs in vacuum, at 0 K, with the film strained to the substrate. Indices are on the axes of each space group's standard setting. Each crystal was relaxed beforehand in r²SCAN+rVV10 in VASP. The learned potential PET-MAD ranked its faces and endings, and with D3 chose the arrangement, and but for magnetic metals and some other magnets set the film's thinning and inner displacements and each slab's far face, which DFT holds as they are. r²SCAN+rVV10 in our DFT code (PAW, 480 eV, dipole correction) relaxed up to 6 Å on each side of the interface, and the same atoms of each slab alone, for up to three pairs of endings. The values are those of the pair with the highest work of separation less the cost of its two cuts, which is the potential's less what the bare slabs gain in DFT. Band edges are those of the unstrained bulk crystals in HSE06, plus any spin–orbit shift from r²SCAN in VASP, lined up by the atoms' potentials in each slab's middle, and followed to the interface along any field there.", "check_against_measurements": {"summary": "The valence offsets were compared with published measurements on 103 pairs, whatever face was measured, and the conduction offsets on 40, many of them derived from measured gaps. They were 0.91 and 0.93 eV off (root mean square). Half of the valence offsets were within 0.38 eV, but 19 missed by over 1 eV, and the worst by 3.9 eV. Sorted afterwards, those with a face that is said to be made neutral by a partly filled plane, or with a warning of a field, did no better than predicting no change, and those with a gap of over 6 eV were about 1.2 eV off. The work and the dipole are unchecked. About a fifth of the library was added after this comparison: most of its magnets, ordered alloys and semimetals, every crystal of over 24 atoms, and those with Pr, Nd or a noble gas.", "properties": {"valence offset": {"bar": "missed, with a mean error in a change of 0.92 eV, against a bar of 0.35 and 1.76 for predicting no change", "least_change_taken_as_resolved": "0.95 eV"}, "conduction offset": {"bar": "missed, with a mean error in a change of 0.70 eV, against a bar of 0.35 and 1.42 for predicting no change", "least_change_taken_as_resolved": "0.95 eV"}}}, "known_limit": "Our DFT code often warns that a k-mesh, which is shifted off Γ, lacks the crystal's symmetry. For 107 bulk crystals with that warning, the HSE06 gaps were within 0.1 eV of VASP's. Its effect on the slabs is untested.", "warnings": ["Spin–orbit coupling may close or invert GeTe's gap, which these edges don't allow for, so they may be out by a few tenths of an eV.", "Nothing tests how far the two crystals would react in time, or whether this interface could be grown. Other faces, endings or oxygen contents can give very different values."], "substrate": {"formula": "AlSb", "space_group": "F-43m", "lattice_lengths_A": [6.165, 6.165, 6.165], "face": "(110)", "cells_in_the_ending": 1, "outer_planes_before_relaxing": "AlSb, AlSb at 2.2 Å", "on_the_relaxed_bare_face": "each element's outermost atom lies at a depth of 0.0 Å for Sb and 0.8 Å for Al", "hse06_gap_eV": 1.55, "r2scan_rvv10_gap_without_spin_orbit_coupling_eV": 1.45, "spin_orbit_coupling_included": true, "bare_ionisation_energy_eV": 5.07, "bare_electron_affinity_eV": 3.52}, "film": {"formula": "GeTe", "space_group": "Fm-3m", "lattice_lengths_A": [5.945, 5.945, 5.945], "face": "(100)", "cells_in_the_ending": 1, "outer_planes_before_relaxing": "GeTe, GeTe at 3.0 Å", "on_the_relaxed_bare_face": "each element's outermost atom lies at a depth of 0.0 Å for Te and 0.2 Å for Ge", "note": "The lattice lengths are the unstrained crystal's, and the bare levels the strained film's.", "hse06_gap_eV": 0.28, "r2scan_rvv10_gap_without_spin_orbit_coupling_eV": 0.12, "spin_orbit_coupling_included": true, "bare_ionisation_energy_eV": 4.3, "bare_electron_affinity_eV": 4.02}, "fit": "3 cells of GeTe(100) on 2 of AlSb(110), with [011] along [1-10], in 53.8 Å² and 92 atoms; the film is strained by +3.7% and −2.2% in the plane and +0.1% along its normal", "values": {"valence_offset_eV": 0.42, "conduction_offset_eV": -0.85, "work_of_separation_J_per_m2": 0.65, "shortest_distance_across_A": 2.69, "interface_dipole_eV": -0.35, "alignment": "straddling (type I), with the lower conduction edge in GeTe and the higher valence edge in GeTe"}, "standard_errors": {}, "definitions": {"valence_offset_eV": "The film's valence edge less the substrate's.", "conduction_offset_eV": "The film's conduction edge less the substrate's.", "work_of_separation_J_per_m2": "The energy to part the interface into two relaxed slabs, with the film still strained.", "shortest_distance_across_A": "The shortest distance between an atom of the substrate and one of the film.", "interface_dipole_eV": "How far joining raises the film's levels against the substrate's, from where a common vacuum level puts them."}, "search": ["the learned potential PET-MAD, with D3's dispersion, relaxed 32 placings, and has a work of separation of 0.64 J/m² for this one", "AlSb ends, before relaxing and in one cell of its face, in AlSb, AlSb at 2.2 Å", "GeTe ends, before relaxing and in one cell of its face, in GeTe, GeTe at 3.0 Å"], "other_endings": [], "bonding": "shortest distance across 2.69 Å (Te–Al, the film's atom first); contacts within 1.17 times their covalent radii and 0.7 Å of both atoms' shortest: Te–Al 3.7 per nm² at 2.69–2.75 Å, Ge–Sb 3.7 per nm² at 2.75–2.78 Å", "structure": {"cell_A": [[4.359, 0.0, 0.0], [0.0, 12.33, 0.0], [0.0, 0.0, 60.48]], "symbols": "Al Sb Al Sb Al Sb Al Sb Al Sb Al Sb Al Sb Al Sb Al Sb Al Sb Al Sb Al Sb Al Sb Al Sb Al Sb Al Sb Al Sb Al Sb Al Sb Al Sb Al Sb Al Sb Ge Te Ge Te Ge Te Ge Te Ge Te Ge Te Ge Te Ge Te Ge Te Ge Te Ge Te Ge Te Ge Te Ge Te Ge Te Ge Te Ge Te Ge Te Ge Te Ge Te Ge Te Ge Te Ge Te Ge Te", "substrate_atoms": 44, "positions_from_the_learned_potential_A": [[4.35, 0.49, 8.16], [2.18, 1.73, 7.35], [2.18, 3.06, 9.68], [0.0, 4.61, 9.82], [4.36, 0.02, 11.98], [2.18, 1.57, 11.93], [2.18, 3.08, 14.14], [0.0, 4.62, 14.14], [0.0, 0.0, 16.32], [2.18, 1.54, 16.32], [2.18, 3.08, 18.49], [0.0, 4.62, 18.49], [0.0, 0.0, 20.67], [2.18, 1.54, 20.67], [2.18, 3.08, 22.85], [0.0, 4.62, 22.85], [0.0, 0.11, 24.95], [2.19, 1.64, 25.09], [2.18, 3.09, 27.37], [4.36, 4.63, 27.44], [0.0, 12.12, 29.18], [2.18, 1.28, 29.33], [4.35, 6.65, 8.16], [2.18, 7.9, 7.35], [2.18, 9.22, 9.68], [0.0, 10.77, 9.82], [4.36, 6.19, 11.98], [2.18, 7.74, 11.93], [2.18, 9.25, 14.14], [0.0, 10.79, 14.14], [0.0, 6.17, 16.32], [2.18, 7.71, 16.32], [2.18, 9.25, 18.49], [0.0, 10.79, 18.49], [0.0, 6.17, 20.67], [2.18, 7.71, 20.67], [2.18, 9.25, 22.85], [0.0, 10.79, 22.85], [0.0, 6.06, 25.11], [2.18, 7.58, 24.94], [2.18, 9.29, 26.93], [0.0, 10.75, 26.96], [0.0, 6.52, 29.41], [2.18, 7.97, 29.17], [0.17, 10.91, 52.97], [2.01, 0.62, 53.13], [2.28, 0.63, 50.29], [4.22, 10.9, 50.19], [4.35, 10.9, 47.14], [2.17, 0.63, 47.14], [2.17, 0.63, 44.17], [4.35, 10.9, 44.17], [4.35, 10.9, 41.19], [2.17, 0.63, 41.19], [2.17, 0.63, 38.21], [4.35, 10.9, 38.21], [4.12, 10.9, 35.35], [2.25, 0.62, 35.3], [2.17, 0.9, 32.08], [0.02, 10.81, 31.53], [0.17, 6.8, 52.97], [2.01, 8.84, 53.13], [2.28, 8.85, 50.29], [4.22, 6.79, 50.19], [4.35, 6.79, 47.14], [2.17, 8.85, 47.14], [2.17, 8.85, 44.17], [4.35, 6.79, 44.17], [4.35, 6.79, 41.19], [2.17, 8.85, 41.19], [2.17, 8.85, 38.21], [4.35, 6.79, 38.21], [4.15, 6.85, 35.34], [2.25, 8.83, 35.27], [2.18, 9.01, 31.7], [0.03, 6.59, 32.13], [0.17, 2.69, 52.97], [2.01, 4.73, 53.13], [2.28, 4.74, 50.29], [4.22, 2.68, 50.19], [4.35, 2.68, 47.14], [2.17, 4.74, 47.14], [2.17, 4.74, 44.17], [4.35, 2.68, 44.17], [4.35, 2.68, 41.19], [2.17, 4.74, 41.19], [2.17, 4.74, 38.21], [4.35, 2.68, 38.21], [4.2, 2.61, 35.15], [2.27, 4.71, 35.17], [2.17, 4.78, 32.39], [0.02, 2.61, 32.36]], "relaxed_positions_A": [[4.35, 0.49, 8.16], [2.18, 1.73, 7.35], [2.18, 3.06, 9.68], [0.0, 4.61, 9.82], [4.36, 0.02, 11.98], [2.18, 1.57, 11.93], [2.18, 3.08, 14.14], [0.0, 4.62, 14.14], [0.0, 0.0, 16.32], [2.18, 1.54, 16.32], [2.18, 3.08, 18.49], [0.0, 4.62, 18.49], [0.0, 0.0, 20.67], [2.18, 1.54, 20.67], [2.18, 3.08, 22.85], [0.0, 4.62, 22.85], [0.0, 0.1, 24.97], [2.18, 1.64, 25.09], [2.18, 3.09, 27.37], [4.36, 4.64, 27.45], [0.02, 12.12, 29.21], [2.2, 1.29, 29.34], [4.35, 6.65, 8.16], [2.18, 7.9, 7.35], [2.18, 9.22, 9.68], [0.0, 10.77, 9.82], [4.36, 6.19, 11.98], [2.18, 7.74, 11.93], [2.18, 9.25, 14.14], [0.0, 10.79, 14.14], [0.0, 6.17, 16.32], [2.18, 7.71, 16.32], [2.18, 9.25, 18.49], [0.0, 10.79, 18.49], [0.0, 6.17, 20.67], [2.18, 7.71, 20.67], [2.18, 9.25, 22.85], [0.0, 10.79, 22.85], [0.0, 6.06, 25.11], [2.18, 7.59, 24.95], [2.19, 9.28, 26.95], [0.01, 10.74, 26.98], [0.01, 6.52, 29.41], [2.19, 7.98, 29.22], [0.22, 10.88, 52.93], [2.06, 0.6, 53.08], [2.33, 0.6, 50.24], [4.26, 10.88, 50.15], [4.39, 10.88, 47.1], [2.21, 0.6, 47.1], [2.21, 0.6, 44.12], [4.39, 10.88, 44.12], [4.39, 10.88, 41.14], [2.21, 0.6, 41.14], [2.21, 0.6, 38.17], [4.39, 10.88, 38.17], [4.12, 10.88, 35.35], [2.22, 0.58, 35.25], [2.15, 0.91, 32.09], [0.04, 10.85, 31.58], [0.22, 6.77, 52.93], [2.06, 8.82, 53.08], [2.33, 8.82, 50.24], [4.26, 6.77, 50.15], [4.39, 6.77, 47.1], [2.21, 8.82, 47.1], [2.21, 8.82, 44.12], [4.39, 6.77, 44.12], [4.39, 6.77, 41.14], [2.21, 8.82, 41.14], [2.21, 8.82, 38.17], [4.39, 6.77, 38.17], [4.14, 6.82, 35.32], [2.21, 8.82, 35.24], [2.16, 9.0, 31.77], [0.05, 6.64, 32.16], [0.22, 2.66, 52.93], [2.06, 4.71, 53.08], [2.33, 4.71, 50.24], [4.26, 2.66, 50.15], [4.39, 2.66, 47.1], [2.21, 4.71, 47.1], [2.21, 4.71, 44.12], [4.39, 2.66, 44.12], [4.39, 2.66, 41.14], [2.21, 4.71, 41.14], [2.21, 4.71, 38.17], [4.39, 2.66, 38.17], [4.17, 2.6, 35.12], [2.23, 4.7, 35.16], [2.14, 4.81, 32.4], [0.03, 2.66, 32.32]], "largest_force_eV_per_A": 0.013}, "run_times": ["structure search with the learned potential PET-MAD and D3 (92 atoms): 126 s on 16 vCPUs (Intel Xeon).", "r²SCAN+rVV10 potentials and edges of a bulk crystal in our DFT code, 2 runs (2 atoms): 3 to 8 s each on 16 vCPUs (AMD EPYC).", "HSE06 band edges of a bulk crystal in our DFT code, 2 runs (2 atoms): 5 to 15 s each on 16 vCPUs (AMD EPYC).", "r²SCAN+rVV10 relaxation of a slab in our DFT code, 3 runs (44 to 92 atoms): 31 to 242 s each on 16 vCPUs (AMD EPYC).", "r²SCAN+rVV10 single point of a slab in our DFT code, 3 runs (44 to 92 atoms): 23 to 109 s each on 16 vCPUs (AMD EPYC)."]}